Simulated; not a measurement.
{"formula": "CmHTe", "space_group": "P-6m2", "property": "magnetic ground state among collinear orders", "method": {"name": "r²SCAN", "program": "dft", "known_error": "On compounds of Ce, Yb and the actinides in our tests, it told rightly whether a magnet has a net moment or is an antiferromagnet in 29 of 41, and gave moments to 30 of 43 that have no magnetic order."}, "notes": ["The moments are spins alone, and a site's is that within a sphere whose radius is about 0.4 of its atom's shortest bond.", "The values with spin–orbit coupling rest on a further run, with no atom moved and the spins started along c. All the others leave it out.", "Nearly all the compounds of Cm from which the hull is built are copies of like elements' compounds, so a missing competing phase is likelier than usual.", "The gap in r²SCAN is typically 20 to 30% too narrow, by our tests.", "With spin–orbit coupling a gap in r²SCAN is usually too narrow, so it needn't be nearer the real one than the gap without."], "caution": "Some of these results are doubtful; see the notes after them.", "structure": {"cell": {"a": 4.078, "c": 4.307}, "sites": [["Cm", "1a", 0, 0, 0], ["H", "1c", "1/3", "2/3", 0], ["Te", "1f", "2/3", "1/3", 0.5]], "relaxed_in": "r²SCAN", "starting_structure": "a guess, made by putting other elements into another crystal's structure, with its cell estimated from like compounds, by learned potentials and a fit to DFT's volumes"}, "values": {"magnetic_order": "antiferromagnetic", "kind_of_order_is_decided_in_this_method": true, "net_moment_μB_per_formula_unit": 0.0, "site_moments_μB": {"Cm": [6.4, -6.4]}, "with_spin_orbit": {"sizes_of_spin_moments_μB": {"Cm": 6.23}}, "without_it_on_the_same_k_points": {"sizes_of_spin_moments_μB": {"Cm": 6.4}}, "list_of_orders": [{"order": "the ground state's order (spins opposed in 2/3 of the Cm–Cm pairs at 4.08 Å, all at 4.31 Å, 1/3 at 5.93 Å and 1/3 at 7.06 Å)", "energy_meV_per_magnetic_atom": -7.9}, {"order": "spins opposed in 2/3 of the Cm–Cm pairs at 4.08 Å, all at 4.31 Å, 1/3 at 5.93 Å and 2/3 at 7.06 Å", "energy_meV_per_magnetic_atom": -7.5}, {"order": "spins opposed in none of the Cm–Cm pairs at 4.08 Å, all at 4.31 Å, all at 5.93 Å and none at 7.06 Å", "energy_meV_per_magnetic_atom": -6.7}, {"order": "spins opposed in 2/3 of the Cm–Cm pairs at 4.08 Å, none at 4.31 Å, 2/3 at 5.93 Å and 2/3 at 7.06 Å", "energy_meV_per_magnetic_atom": -6.5}, {"order": "parallel spins", "energy_meV_per_magnetic_atom": 0}]}, "ground_state": {"method": "r²SCAN", "program": "dft", "energy_above_hull_meV_per_atom": 0}, "notes_on_the_results": {"notes": ["By their coarse meshes of k-points, the list's energies can be several meV off.", "Spins are opposed in 2/3 of the Cm–Cm pairs at 4.08 Å and in all at 4.31 Å.", "This is the lowest state found from six collinear starts. The list's distances and energies, per Cm, are from rougher runs with fewer k-points, on the structure relaxed from parallel spins. With the full k-points, and relaxed only where that promised a gain, this state lies 7.4 meV per Cm below parallel spins. Relaxing this order promised next to no gain, so its structure is the one to which the parallel start relaxed. The list leaves out further states, from −6.1 up."]}}